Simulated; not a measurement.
{"series": "Core-level shifts of the host's atoms around a guest on a site of N next to Si on a site of B in bulk hexagonal BN", "what_changes": "the guest and the charge, and with them at times the shape or the kind of site", "about": "These values are gathered from the members' own records, and the series may have further members that aren't given here. A pair of members is compared in the methods that have both. The methods disagree on it if two put it in opposite orders, each by more than any stated margin, and it's otherwise too close to tell if one is within that margin. Signs are counted likewise. A percentage is null where the mean size is within the margin. Agreement between methods doesn't show that they're right.", "quantities": [{"quantity": "the B 1s shift of the defect's own B, or else of the one whose bonds it changes most, or if our count of bonds finds none, of the one within 5.5 Å that has the largest initial-state shift, against its own site in the perfect crystal (or, if it's on none, the mean of the sites), in eV", "methods_and_checks": ["Each is a ΔSCF shift in VASP, with a whole core hole, on r²SCAN's structure in a cell of 168 sites, and is positive for a higher binding energy. A small v is a vacancy. This method missed its lab check: r²SCAN's shifts of hosts' atoms were a mean 56% off those measured for the same bonds at surfaces, at interfaces and in films, mostly too large at charged defects and too small at neutral ones, and its shifts of guests were 89% off. That of Si–H in silicon had the wrong sign, and no metal's line was checked. In our test on one pair of gas molecules, the frozen core of this PAW file for B made the B 1s shift 7% larger than all-electron ΔSCF's in PySCF."], "members": [{"member": "C_N–Si_B(0)", "note": "The B is on or near a site of its own, 1.5 Å from the nearest part of the defect, and has 2 N at 1.44 to 1.47 Å and 1 C at 1.47 Å.", "r²SCAN": -1.2, "HSE06": -1.22, "PBEsol": -1.12}, {"member": "O_N–Si_B(0)", "note": "The B is on or near a site of its own, 1.4 Å from the nearest part of the defect, and has 2 N at 1.42 to 1.44 Å and 1 O at 1.44 Å. With the hole the lowest empty level lies only 0.09 eV in PBEsol above the highest filled one, at this k-point. So some charge may have fallen towards that hole, or another final state may lie close by, and this shift is less sure.", "r²SCAN": 1.39, "HSE06": 1.41, "PBEsol": 1.31}], "agreement": {"margin": 0.1, "all methods": {"on_each_member's_sign": {"agree": 2, "disagree": 0}, "on_each_pair's_order": {"agree": 1, "disagree": 0}}, "HSE06 against r²SCAN": {"on_each_member's_sign": {"agree": 2, "disagree": 0}, "on_each_pair's_order": {"agree": 1, "disagree": 0}, "mean_difference": 0.0, "mean_absolute_difference_as_percent_of_the_mean_size": 1.5, "mean_absolute_difference_in_changes_between_members_as_percent_of_their_mean_size": 1.5}, "PBEsol against r²SCAN": {"on_each_member's_sign": {"agree": 2, "disagree": 0}, "on_each_pair's_order": {"agree": 1, "disagree": 0}, "mean_difference": 0.0, "mean_absolute_difference_as_percent_of_the_mean_size": 6.2, "mean_absolute_difference_in_changes_between_members_as_percent_of_their_mean_size": 6.2}}}]}